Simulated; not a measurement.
{"formula": "FrHgI3", "space_group": "C2/m", "property": "Bader charges", "method": {"name": "r²SCAN+rVV10, with Bader's analysis of the density", "program": "our DFT code", "known_error": "In our tests on over 100 crystals, our DFT code's and VASP's mean charges of an element differed by 0.01 e in the median, and by about 0.3 e at most, in perchlorates, where our DFT code's match a calculation with all the electrons."}, "notes": ["Sites are numbered by element in the order of the structure's list, and are given only where an element's atoms differ by 0.05 e or more.", "A Bader charge is not an oxidation state: in a salt it's usually smaller, and in an alloy it also counts how the atoms share the space.", "Our own script averages the atoms' charges, and gives any maximum of the density on a bond between two like atoms of a non-metal or metalloid to those atoms.", "The values leave out spin–orbit coupling.", "The remaining notes are on the crystal's structure and ground state.", "Nearly all the compounds of Fr from which the hull is built are copies of like elements' compounds, so a missing competing phase is likelier than usual.", "The gap of a halide in r²SCAN+rVV10 is typically 25 to 35% too narrow, by our tests.", "With spin–orbit coupling a gap in r²SCAN+rVV10 is usually too narrow, so it needn't be nearer the real one than the gap without."], "structure": {"cell": {"a": 13.074, "b": 11.399, "c": 6.142, "beta": 89.26}, "sites": [["Fr", "4i", 0.1842, 0, 0.766], ["Hg", "4g", 0, 0.3277, 0], ["I", "4i", 0.3873, 0, 0.2538], ["I", "8j", 0.1319, 0.2088, 0.2665]], "relaxed_in": "r²SCAN+rVV10", "starting_structure": "a guess, made by putting other elements into another crystal's structure, with its cell estimated from like compounds, by learned potentials and a fit to DFT's volumes"}, "values": {"mean_charges_e": {"Fr": 0.84, "Hg": 0.42, "I": -0.42}, "charges_of_unlike_sites_e": {"I1": -0.35, "I2": -0.46}, "mean_basin_volumes_Å3": {"Fr": 46.2, "Hg": 28.0, "I": 51.0}}, "ground_state": {"method": "r²SCAN+rVV10", "program": "our DFT code", "energy_above_hull_meV_per_atom": 7, "magnetic_order": "none"}, "run_times": {"this_property": ["Our DFT code, r²SCAN+rVV10 single point with Bader charges (10 atoms, 90 k-points): 20 s on 16 vCPUs (Intel Xeon)."]}}